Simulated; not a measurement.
{"subject": "Segregation of H to the Σ5 (210)[001] symmetric tilt boundary of Ir (fcc)", "series": ["Guests at the Σ5 (210)[001] symmetric tilt boundary of Ir (fcc), in which the guest changes", "H at the grain boundaries of Ir (fcc), in which the boundary changes", "H at the Σ5 (210)[001] symmetric tilt boundary of fcc metals, in which the host changes"], "method": "Plane-wave PAW r²SCAN, at a cutoff of 570 eV, with no spin–orbit coupling, zero-point energy or entropy. The periodic cell has 150 sites and one guest for every 0.83 nm² of the boundary, 8.6 Å from its images. Its size is fixed, and its second boundary, whose atoms are held, is 13.3 Å away. The learned potential PET-MAD proposed forms at the boundary from 62 starts. r²SCAN relaxed 8 of those forms, mostly the likeliest to be lowest. The perfect crystal, in a cell of 108 sites, was searched likewise. The starts had the guest both on sites and in holes, and an atom that it replaces goes to the perfect crystal. The boundary has more symmetry than the whole cell, so some of the forms that were relaxed may be near copies. Only the lowest of any that match is listed. A guest beside a vacancy wasn't tried, and a large one may lie lower there. Relaxations ran to 0.015 eV/Å, looser than the program's default, on 5 k-points with a Gaussian smearing of 0.25 eV. Each energy is a single point on 25 k-points, at a smearing of 0.15 eV, with a search for lower electronic states, extrapolated to no smearing. In those the program solves a few k-points and interpolates to the rest, which isn't its default, and the search's trials take a coarser mesh. The other cells' meshes are about as dense. The other methods are such single points on r²SCAN's lowest structures, scaled to their own volume of Ir: PBEsol (480 eV, lengths × 0.9959) and RPBE (480 eV, lengths × 1.011). Neighbours are an element's atoms up to 1.25 times as far as its nearest. A segregation energy is a form's energy less that of the guest's lowest form in the perfect crystal, so a negative one means that the boundary binds it. Whether the guest would dissolve or precipitate isn't tested.", "known_errors": "In our tests on 14 cases in metals, twice the area moved the lowest segregation energy by 0.04 eV on average (6% of the mean size, and at most 0.20 eV), and the change in the work of separation by 0.05 eV on average (5% of the mean size, and at most 0.39 eV). Harder searches on other potentials found a form over 0.05 eV lower, in the bulk or at the boundary, in none of 40 random cases, and on the faces in 1 of 40.", "lab_check": "This sort missed its lab check, of segregation energies in metals. Differences between guests' enthalpies in one metal were off by 0.43 eV, or 139% of their measured size. The median of three of our higher-energy boundaries stood for a polycrystal. Ours is the lowest site's energy at 0 K, while a measurement is made hot, and averages over many sites.", "clean_boundary": {"method": "r²SCAN", "crystal": "fcc", "sigma": 5, "disorientation_deg": 36.87, "energy_J_m2": 1.634, "excess_volume_A": 0.4, "work_of_separation_J_m2": 5.07, "roomiest_hole_radius_A": 2.25, "roomiest_hole_radius_in_the_bulk_A": 1.92, "repeat_in_coincidence_cells": 1, "found_by": "A search of 5,099 trials on interatomic potentials, ranked by the learned PET-MAD, varied the grains' slide, the boundary's number of atoms and its repeat, at the crystal's composition. r²SCAN relaxed the lowest candidates, and this is the lowest of those that ended soundly, or the simplest that ties with it."}, "in_the_perfect_crystal": [{"form": "interstitial", "r²SCAN": {"nearest_site_of_the_clean_cell_A": 1.92, "guest_to_neighbours_A": {"Ir": [1.96, 1.96, 1.97, 1.97, 1.97, 1.97]}, "guest_Voronoi_volume_A3": 7.6, "largest_move_of_the_host_A": 0.05, "guest_Bader_charge_e": -0.02}}, {"form": "interstitial", "r²SCAN": {"nearest_site_of_the_clean_cell_A": 1.66, "guest_to_neighbours_A": {"Ir": [1.77, 1.77, 1.77, 1.77]}, "guest_Voronoi_volume_A3": 8.7, "largest_move_of_the_host_A": 0.1, "guest_Bader_charge_e": -0.19, "above_the_lowest_eV": 0.16}}], "at_the_boundary": [{"form": "interstitial, on the plane", "r²SCAN": {"nearest_site_of_the_clean_cell_A": 1.76, "guest_to_neighbours_A": {"Ir": [1.8, 1.91, 1.92]}, "guest_Voronoi_volume_A3": 10.5, "largest_move_of_the_host_A": 0.05, "guest_Bader_charge_e": -0.04, "segregation_energy_eV": -0.9}}, {"form": "interstitial, on the plane", "r²SCAN": {"nearest_site_of_the_clean_cell_A": 1.65, "guest_to_neighbours_A": {"Ir": [1.71, 1.89, 1.9]}, "guest_Voronoi_volume_A3": 10.5, "largest_move_of_the_host_A": 0.09, "guest_Bader_charge_e": -0.07, "segregation_energy_eV": -0.67}}, {"form": "interstitial, 1.3 Å from the plane", "r²SCAN": {"nearest_site_of_the_clean_cell_A": 1.52, "guest_to_neighbours_A": {"Ir": [1.75, 1.83, 1.88, 1.92]}, "guest_Voronoi_volume_A3": 9.7, "largest_move_of_the_host_A": 0.23, "guest_Bader_charge_e": -0.15, "segregation_energy_eV": -0.4}}, {"form": "in place of Ir, 0.4 Å from the plane", "r²SCAN": {"site_without_the_guest": {"neighbours": "10 Ir at a mean 2.68 Å", "Voronoi_volume_A3": 14.9}, "guest_off_that_site_A": 1.27, "guest_to_neighbours_A": {"Ir": [1.74, 1.75]}, "guest_Voronoi_volume_A3": 13.8, "largest_move_of_the_host_A": 0.18, "guest_Bader_charge_e": -0.09, "segregation_energy_eV": 0.04}}], "lowest_form": {"segregation_energy_eV": {"r²SCAN": -0.9, "PBEsol": -0.88, "RPBE": -0.82}, "agreement": "The methods agree on the sign. In r²SCAN, PBEsol and RPBE the boundary binds the guest. They span 0.08 eV, or 9% of the largest."}, "cohesion": {"method": "The cell is parted at the weakest cut that was found for the clean boundary (others may be as weak) by 13 Å of vacuum, with a dipole correction, and relaxed. The change in the work of separation is the guest's energy on the faces less that in its lowest form at the boundary (Rice and Wang's measure), so a positive one strengthens it and a negative one embrittles it. This is ideal brittle parting, with no plasticity, and it matters only as far as the guest gathers there. r²SCAN relaxed 5 of the potential's forms on the faces. Places that would also send a loosely bound Ir atom of the face to the perfect crystal aren't counted.", "lab_check": "This sort passed its lab check, of the sign of a guest's effect on cohesion in metals. Most of those measurements are loose, and the size of the change is unchecked.", "doubts": ["Some of these results are doubtful; see the notes after them."], "with_the_guest_in_its_lowest_form_on_or_just_under_either_face": {"form": "added, 0.8 Å beyond the outermost plane of a face", "r²SCAN": {"guest_to_neighbours_A": {"Ir": [1.79, 1.79]}, "largest_move_of_the_host_A": 0.05, "guest_Bader_charge_e": -0.16, "change_in_work_function_eV": 0.0, "segregation_energy_eV": -1.85}, "change_in_work_of_separation_eV_per_guest": {"r²SCAN": -0.95, "PBEsol": -0.82, "RPBE": -0.85}, "at_this_coverage": {"r²SCAN": {"J_m2": -0.18, "percent_of_the_clean_work": -3.6}}, "agreement": "The methods agree on the sign. In r²SCAN, PBEsol and RPBE it lowers the work of separation of the boundary. They span 0.13 eV, or 14% of the largest."}, "with_the_guest_left_where_that_cut_finds_it": "the same form", "notes_on_the_results": {"doubts": ["So its faces are metastable, and the value of a guest that disturbs them is unsure by up to about 0.5 eV."]}}, "structure": {"about": "The lowest form at the boundary, relaxed in r²SCAN, in Å, from the guest outwards. The boundary is normal to z.", "cell": [[9.612, 4.299, 0.0], [0.0, 8.598, 0.0], [0.0, 0.0, 26.601]], "atoms": "H 0.00 0.00 0.00; Ir 1.64 0.74 0.00; Ir -0.34 -0.08 1.88; Ir -0.34 -0.07 -1.89; Ir -2.29 0.75 0.00; Ir 1.61 -1.83 -1.21; Ir 1.62 -1.85 1.20; Ir -0.33 2.49 1.20; Ir -0.33 2.50 -1.21; Ir -2.26 -1.82 -1.21; Ir -2.26 -1.84 1.20; Ir -0.32 -3.57 0.00; Ir 1.60 1.65 2.79; Ir 1.59 1.66 -2.80; Ir -0.33 -2.64 -2.78; Ir -0.32 -2.66 2.78; Ir -2.25 1.65 2.79; Ir -2.25 1.66 -2.79; Ir 3.53 -0.08 1.88; Ir 3.52 -0.07 -1.88; Ir 1.60 -0.92 3.67; Ir 1.59 -0.90 -3.68; Ir -2.24 -0.91 3.67; Ir -2.24 -0.89 -3.68; Ir 3.52 2.46 1.20; Ir 3.52 2.48 -1.21; Ir -4.17 -0.08 1.87; Ir -0.32 0.79 4.49; Ir -4.17 -0.06 -1.88; Ir -0.32 0.81 -4.50; Ir 1.60 4.22 1.87; Ir 1.60 4.23 -1.88; Ir -0.32 3.38 3.68; Ir -0.33 3.40 -3.69; Ir 3.53 -2.64 -2.79; Ir 3.53 -2.66 2.79; Ir -2.25 -4.36 -1.87; Ir -2.25 -4.37 1.87; Ir -4.17 -3.58 0.00; Ir -0.32 -1.77 -5.36; Ir -0.32 -1.79 5.36; Ir -4.17 -2.64 -2.79; Ir -4.17 -2.66 2.78; Ir 3.52 0.78 4.49; Ir 3.52 0.80 -4.49; Ir 1.60 -3.49 -4.49; Ir 1.60 -3.51 4.48; Ir 3.52 3.38 3.67; Ir -2.25 -3.49 -4.49; Ir -2.25 -3.51 4.48; Ir 3.52 3.40 -3.68; Ir 3.52 5.02 0.00; Ir 1.60 2.51 5.36; Ir 1.60 2.53 -5.37; Ir -4.17 0.78 4.49; Ir -4.17 0.80 -4.49; Ir -2.25 2.51 5.36; Ir -2.25 2.53 -5.37; Ir 1.60 -0.07 6.26; Ir 1.60 -0.05 -6.27; Ir -2.25 -0.07 6.26; Ir 3.52 -1.77 -5.36; Ir 3.52 -1.79 5.36; Ir -2.25 -0.05 -6.27; Ir -4.17 -1.77 -5.36; Ir -4.17 -1.79 5.36; Ir -0.32 1.63 7.05; Ir -0.32 1.66 -7.05; Ir -4.17 -6.12 -1.21; Ir -4.17 -6.14 1.20; Ir -4.17 -5.20 -3.68; Ir -4.17 -5.21 3.67; Ir -0.33 -4.35 -6.27; Ir -0.32 -4.37 6.26; Ir 1.60 -2.64 -7.04; Ir 1.60 -2.67 7.04; Ir -2.25 -2.64 -7.04; Ir -2.25 -2.67 7.04; Ir -0.32 -0.95 7.94; Ir -0.33 -0.93 -7.95; Ir 3.52 1.63 7.04; Ir 3.52 1.65 -7.05; Ir 3.52 4.22 6.26; Ir -4.17 1.63 7.04; Ir 3.52 4.25 -6.27; Ir -4.17 1.65 -7.05; Ir -4.17 -4.35 -6.27; Ir -4.17 -4.37 6.26; Ir 3.52 -0.95 7.94; Ir 3.52 -0.93 -7.95; Ir 1.60 3.35 7.94; Ir 1.60 3.37 -7.95; Ir 1.60 0.77 8.82; Ir 1.60 0.80 -8.82; Ir -4.17 -0.95 7.94; Ir -4.17 -0.93 -7.95; Ir -2.25 0.77 8.82; Ir -2.25 0.80 -8.82; Ir -0.33 -3.50 -8.82; Ir -0.32 -3.52 8.82; Ir -2.25 -5.23 -7.95; Ir -2.25 -5.25 7.95; Ir 1.60 -1.83 9.62; Ir 1.60 -1.80 -9.63; Ir -0.32 2.47 9.62; Ir -0.33 2.50 -9.63; Ir -2.25 -1.83 9.62; Ir -2.25 -1.80 -9.63; Ir -4.17 -3.50 -8.82; Ir -4.17 -3.53 8.82; Ir -0.32 -0.08 10.52; Ir -0.33 -0.06 -10.53; Ir 3.52 2.47 9.62; Ir 3.52 2.50 -9.63; Ir 3.52 5.07 8.82; Ir 3.52 5.09 -8.82; Ir 3.52 -0.08 10.52; Ir 3.52 -0.06 -10.53; Ir -4.17 -0.08 10.52; Ir -4.17 -0.06 -10.53; Ir 1.60 4.22 10.52; Ir 1.60 4.24 -10.53; Ir -2.25 -4.36 -10.53; Ir -2.25 -4.38 10.52; Ir 1.60 1.64 11.43; Ir 1.60 1.66 -11.43; Ir -0.33 -2.64 -11.43; Ir -0.33 -2.66 11.43; Ir -2.25 1.64 11.43; Ir -2.25 1.66 -11.43; Ir -4.17 -6.10 -9.63; Ir -4.17 -6.12 9.62; Ir 1.60 -0.91 12.10; Ir 1.60 -0.88 -12.10; Ir 3.52 -2.64 -11.43; Ir 3.52 -2.66 11.43; Ir -2.25 -0.91 12.10; Ir -2.25 -0.88 -12.10; Ir -4.17 -2.64 -11.43; Ir -4.17 -2.66 11.43; Ir -0.33 3.39 12.10; Ir -0.33 3.42 -12.10; Ir 3.52 3.39 12.10; Ir 3.52 3.42 -12.10; Ir -0.33 0.85 -13.30; Ir 3.52 0.85 -13.30; Ir -4.17 -5.18 -12.10; Ir -4.17 -5.21 12.10; Ir 1.60 -3.45 -13.30; Ir -2.25 -3.45 -13.30; Ir -4.17 0.85 -13.30"}, "run_times": ["relaxations with the learned potential PET-MAD, which propose the guest's sites, 3 runs (108 to 150 atoms): 157 to 401 s each on 16 vCPUs (AMD EPYC, Intel Xeon).", "r²SCAN relaxation, 4 runs (108 to 109 atoms): 135 to 342 s each on 8 vCPUs (AMD EPYC).", "r²SCAN single point, with a search for lower electronic states, in the DFT code, 2 runs (108 to 150 atoms): 302 to 1,207 s each on 16 vCPUs (AMD EPYC).", "r²SCAN single point, with a search for lower electronic states, in the DFT code, 4 runs (109 to 151 atoms): 42 to 130 s each on one H100.", "PBEsol stresses of the perfect crystal, for its lattice, in the DFT code (1 atoms): 5 s on 16 vCPUs (AMD EPYC).", "PBEsol single point, with a search for lower electronic states, in the DFT code, 5 runs (108 to 151 atoms): 21 to 116 s each on one H200.", "RPBE stresses of the perfect crystal, for its lattice, in the DFT code (1 atoms): 5 s on 16 vCPUs (AMD EPYC).", "RPBE single point, with a search for lower electronic states, in the DFT code, 2 runs (109 to 150 atoms): 26 to 51 s each on one H100.", "RPBE single point, with a search for lower electronic states, in the DFT code, 4 runs (108 to 151 atoms): 22 to 49 s each on one H200.", "r²SCAN relaxation, 7 runs (150 to 151 atoms): 15 to 29 s each on one H200.", "r²SCAN relaxation, 9 runs (149 to 151 atoms): 15 to 48 s each on one H100.", "r²SCAN single point, with a search for lower electronic states, in the DFT code, 4 runs (150 to 151 atoms): 70 to 116 s each on one H200.", "PBEsol single point, with a search for lower electronic states, in the DFT code (150 atoms): 31 s on one H100.", "r²SCAN relaxation, 2 runs (150 atoms): 446 to 1,441 s each on 16 vCPUs (Intel Xeon).", "r²SCAN single point, with a search for lower electronic states, in the DFT code (151 atoms): 1,698 s on 32 vCPUs (AMD EPYC)."]}